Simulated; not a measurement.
{"subject": "Diffusion of the Al vacancy along the coincidence interface of Al-terminated θ-CuAl2(001) with Ta-terminated WC-type TaN(0001)", "series": ["Vacancies, alone or with a guest, diffusing along the coincidence interface of Al-terminated θ-CuAl2(001) with Ta-terminated WC-type TaN(0001), in which the moving element changes", "Diffusion of the Al vacancy along interfaces of CuAl2 (θ phase), in which the liner or cap changes"], "method": "Plane-wave PAW r²SCAN, at a cutoff of 510 eV, with no spin–orbit coupling, zero-point energy, tunnelling or entropy. The periodic cell has 198 sites and one defect, 8.5 Å from its images. Its size is fixed, as are the atoms at its second interface, 13.0 Å away through the CuAl2 and 11.0 Å on the other side. The perfect crystal's cell has 96 sites, and meshes that are about as dense. A learned potential proposed the defect's forms and the hops between them, some of several atoms at once, from 4.5 Å into the CuAl2, where heights are negative, to 1.0 Å beyond the interface. An optimiser of ours then relaxed on r²SCAN's forces the forms that might be lowest, and the forms and saddles of the lowest routes, aiming at 0.03 eV/Å, on 4 k-points and with a Gaussian smearing of 0.25 eV. Those runs had no spin. For some lesser hop it found only a path that stays under the route's top, and no saddle. Hops in which atoms pass from site to site in a ring round the cell, or that take an antisite about half its width from the rest of the defect, were left out. Each relaxed hop was traced from end to end, in steps that move no atom by more than about 1 Å, so a short one may have no points but its ends and its top. No frequencies were calculated. Each energy is a single point on 22 k-points, with a search for lower electronic states, extrapolated from a smearing of 0.15 eV. There the program solves a few k-points and interpolates to the rest, and the search's trials take a coarser mesh. The other methods are such single points on r²SCAN's deciding structures, on 22 k-points, scaled to their own volume of CuAl2: PBEsol (480 eV, lengths × 1.0011) and RPBE (480 eV, lengths × 1.0199). Lengths, charges and moments are r²SCAN's. A route is a chain of hops that carries the defect on without end, at least partly along the named direction, and its migration barrier is its highest point over that defect's lowest form. Either element could hop into the vacancy, making antisites near it (up to three in the search's starts), so the defect is any such group that lacks one Al atom, and it travels whole. Routes that need a second vacancy are left out. The clean interface has the crystal's composition, and a strongly bound defect may mean that a real one doesn't. Each migration barrier counts from the lowest state in its own cell, so where the interface binds the mover it can have a higher one than the crystal and still carry more.", "known_errors": "In random cases without a gap, a second search, twice as hard and on another potential, changed the easiest direction's value by 0.03 eV on average (2% of the mean value), and by over 0.1 eV in 4 of 32, and the other direction's by 0.02 eV on average (1% of the mean value), and by over 0.1 eV in 3 of 32. In tests, mostly of metals' grain boundaries, a new search in a cell of about twice the area changed the easiest direction's value by 0.15 eV on average (8% of the mean value), and by over 0.1 eV in 7 of 12, and the other direction's by 0.13 eV on average (6% of the mean value), and by over 0.1 eV in 3 of 11. One ordered boundary or interface at 0 K isn't a real one, which is more disordered and has many routes. ", "lab_check": "This sort missed its lab check, of activation energies along wires' interfaces. Differences between liners or caps were off by 0.39 eV, or 128% of their measured size. Real liners and caps are often amorphous, and ours are crystals.", "clean_interface": {"method": "r²SCAN", "surface_cells_of_wire_and_partner": [3, 15], "angle_between_their_shortest_lattice_vectors_deg": 15.0, "wire_strain_percent": 0, "partner_principal_strains_percent": [0.1, -3.7], "wire_thickness_A": 13.0, "partner_thickness_A": 11.0, "wire_atoms_in_a_full_layer": 18, "wire_atoms_added_at_the_interface": 3, "wires_outer_layers": [{"atoms": 15, "spacing_from_the_partners_first_layer_A": 2.29}], "pairs_across_the_interface": {"Al-N": {"shortest_A": 3.65}, "Al-Ta": {"shortest_A": 2.73, "within_3.49_A": {"pairs_per_nm2": 41.7, "mean_A": 2.83}}, "Cu-Ta": {"shortest_A": 4.0}}, "work_of_parting_one_layer_within_the_wire_J_m2": 2.36, "found_by": "learned potentials' searches over translations and the number of the wire's formula units, with the lowest forms relaxed in r²SCAN. The orientation and termination were chosen, and the interface was kept sharp.", "antisites": "Unlike atoms of the wire have changed places beside the clean interface, so some may lie on the other element's sites. Sites here are named by their atoms in the clean cell. So a guest or vacancy in such an atom's place is really on the other sublattice, and its binding includes that antisite's removal, while the other element in its place restores the crystal's order."}, "in_the_perfect_crystal": [{"defect": "the Al vacancy", "searched": {"PET-MAD": {"starts": 163, "forms": 129, "paths": 31}, "r²SCAN": {"forms": 8, "paths": 2}}, "forms": [{"form": "A", "emptiest_Al_site_before_it_was_emptied": {"neighbours_A": {"Cu": [2.56, 2.56, 2.56, 2.56], "Al": [2.7, 2.85, 2.85, 3.07, 3.07, 3.07, 3.07, 3.19, 3.19, 3.19, 3.19]}, "next_atom_beyond_those_A": 4.24, "Voronoi_volume_A3": 15.6}, "nearest_atom_to_that_site_now_A": 2.59, "over_the_lowest_form_eV": {"r²SCAN": 0.0}}, {"form": "B", "antisites": ["Cu on Al, 2.6 Å from the empty site"], "element_of_the_empty_site": "Cu", "emptiest_Cu_site_before_it_was_emptied": {"neighbours_A": {"Cu": [2.4, 2.4], "Al": [2.56, 2.56, 2.56, 2.56, 2.56, 2.56, 2.56, 2.56]}, "next_atom_beyond_those_A": 4.24, "Voronoi_volume_A3": 12.1}, "nearest_atom_to_that_site_now_A": 2.32, "over_the_lowest_form_eV": {"r²SCAN": 0.28}}, {"form": "C", "antisites": ["Cu on Al, 4.2 Å from the empty site"], "element_of_the_empty_site": "Cu", "emptiest_Cu_site_before_it_was_emptied": {"neighbours_A": {"Cu": [2.4, 2.4], "Al": [2.56, 2.56, 2.56, 2.56, 2.56, 2.56, 2.56, 2.56]}, "next_atom_beyond_those_A": 4.24, "Voronoi_volume_A3": 12.1}, "nearest_atom_to_that_site_now_A": 2.32, "over_the_lowest_form_eV": {"r²SCAN": 0.32}}, {"form": "D", "antisites": ["Cu on Al, 4.2 Å from the empty site"], "element_of_the_empty_site": "Cu", "emptiest_Cu_site_before_it_was_emptied": {"neighbours_A": {"Cu": [2.4, 2.4], "Al": [2.56, 2.56, 2.56, 2.56, 2.56, 2.56, 2.56, 2.56]}, "next_atom_beyond_those_A": 4.24, "Voronoi_volume_A3": 12.1}, "nearest_atom_to_that_site_now_A": 2.34, "over_the_lowest_form_eV": {"r²SCAN": 0.35}}, {"form": "E", "antisites": ["Al on Cu, 2.6 Å from the empty site", "Cu on Al, 3.2 Å from the empty site"], "element_of_the_empty_site": "Al", "emptiest_Al_site_before_it_was_emptied": {"neighbours_A": {"Cu": [2.56, 2.56, 2.56, 2.56], "Al": [2.7, 2.85, 2.85, 3.07, 3.07, 3.07, 3.07, 3.19, 3.19, 3.19, 3.19]}, "next_atom_beyond_those_A": 4.24, "Voronoi_volume_A3": 15.6}, "nearest_atom_to_that_site_now_A": 2.21, "over_the_lowest_form_eV": {"r²SCAN": 0.8}}, {"form": "F", "antisites": ["Al on Cu, 2.6 Å from the empty site", "Cu on Al, 3.2 Å from the empty site"], "element_of_the_empty_site": "Al", "emptiest_Al_site_before_it_was_emptied": {"neighbours_A": {"Cu": [2.56, 2.56, 2.56, 2.56], "Al": [2.7, 2.85, 2.85, 3.07, 3.07, 3.07, 3.07, 3.19, 3.19, 3.19, 3.19]}, "next_atom_beyond_those_A": 4.24, "Voronoi_volume_A3": 15.6}, "nearest_atom_to_that_site_now_A": 2.32, "over_the_lowest_form_eV": {"r²SCAN": 0.86}}, {"form": "G", "antisites": ["Al on Cu, 2.4 Å from the empty site", "Cu on Al, 2.6 Å from the empty site", "Cu on Al, 2.6 Å from the empty site"], "element_of_the_empty_site": "Cu", "emptiest_Cu_site_before_it_was_emptied": {"neighbours_A": {"Cu": [2.4, 2.4], "Al": [2.56, 2.56, 2.56, 2.56, 2.56, 2.56, 2.56, 2.56]}, "next_atom_beyond_those_A": 4.24, "Voronoi_volume_A3": 12.1}, "nearest_atom_to_that_site_now_A": 1.82, "over_the_lowest_form_eV": {"r²SCAN": 0.96}}], "main_hops": [{"hop": 1, "between_forms": ["A", "A"], "atoms_that_move_A": [["Al", 2.63]], "Al_at_the_top": {"neighbours_A": {"Al": [2.8, 2.8, 2.8, 2.8, 2.93, 2.93], "Cu": [3.2, 3.2, 3.2, 3.21, 3.21, 3.21, 3.21, 3.21]}, "next_atom_beyond_those_A": 3.71, "Voronoi_volume_A3": 19.8, "Bader_charge_e": 0.47}, "top_over_its_two_ends_eV": {"r²SCAN": [0.51, 0.51]}, "top_over_the_lowest_form_eV": {"r²SCAN": 0.51}}, {"hop": 2, "between_forms": ["A", "A"], "atoms_that_move_A": [["Al", 2.64]], "Al_at_the_top": {"neighbours_A": {"Cu": [2.33, 2.33]}, "next_atom_beyond_those_A": 2.78, "Voronoi_volume_A3": 19.0, "Bader_charge_e": 1.23}, "top_over_its_two_ends_eV": {"r²SCAN": [0.56, 0.56]}, "top_over_the_lowest_form_eV": {"r²SCAN": 0.56}}], "lowest_route_in_any_direction": {"hops_in_a_repeat": 2, "repeat_A": 4.87, "highest_hop": 2, "migration_barrier_eV": {"r²SCAN": 0.56, "PBEsol": 0.52, "RPBE": 0.51}}}], "at_the_interface": [{"defect": "the Al vacancy", "searched": {"PET-MAD": {"starts": 808, "forms": 377, "paths": 795}, "r²SCAN": {"forms": 27, "paths": 15, "further_tops_looked_at": 15}}, "forms": [{"form": "A", "antisites": ["Cu on Al, 4.2 Å from the empty site"], "atoms_between_sites": ["Al", "Cu"], "element_of_the_empty_site": "Cu", "emptiest_Cu_site_before_it_was_emptied": {"height_A": -3.0, "neighbours_A": {"Al": [2.36, 2.51, 2.53, 2.56, 2.58, 2.69], "Cu": [2.36, 2.44, 2.59]}, "next_atom_beyond_those_A": 3.45, "Voronoi_volume_A3": 13.0}, "nearest_atom_to_that_site_now_A": 2.01, "host_atoms_well_off_their_sites": 1, "over_the_lowest_form_eV": {"r²SCAN": 0.0}}, {"form": "B", "antisites": ["Cu on Al, 4.2 Å from the empty site"], "atoms_between_sites": ["Cu"], "element_of_the_empty_site": "Cu", "emptiest_Cu_site_before_it_was_emptied": {"height_A": -3.0, "neighbours_A": {"Al": [2.36, 2.51, 2.53, 2.56, 2.58, 2.69], "Cu": [2.36, 2.44, 2.59]}, "next_atom_beyond_those_A": 3.45, "Voronoi_volume_A3": 13.0}, "nearest_atom_to_that_site_now_A": 1.97, "host_atoms_well_off_their_sites": 1, "over_the_lowest_form_eV": {"r²SCAN": 0.06}}, {"form": "C", "antisites": ["Cu on Al, 2.6 Å from the empty site"], "element_of_the_empty_site": "Cu", "emptiest_Cu_site_before_it_was_emptied": {"height_A": -2.99, "neighbours_A": {"Cu": [2.31, 2.55], "Al": [2.41, 2.44, 2.48, 2.53, 2.53, 2.56, 2.57]}, "next_atom_beyond_those_A": 3.69, "Voronoi_volume_A3": 12.4}, "nearest_atom_to_that_site_now_A": 2.05, "over_the_lowest_form_eV": {"r²SCAN": 0.13}}, {"form": "D", "antisites": ["Al on Cu, 2.5 Å from the empty site"], "atoms_between_sites": ["Al", "Cu", "Cu"], "element_of_the_empty_site": "Al", "emptiest_Al_site_before_it_was_emptied": {"height_A": -3.96, "neighbours_A": {"Cu": [2.48, 2.53, 2.54, 2.7, 2.74], "Al": [2.64, 2.72, 2.81, 2.87, 3.12, 3.12, 3.13]}, "next_atom_beyond_those_A": 3.73, "Voronoi_volume_A3": 15.2}, "nearest_atom_to_that_site_now_A": 2.1, "host_atoms_well_off_their_sites": 3, "over_the_lowest_form_eV": {"r²SCAN": 0.2}}, {"form": "E", "atoms_between_sites": ["Cu"], "element_of_the_empty_site": "Cu", "emptiest_Cu_site_before_it_was_emptied": {"height_A": -2.99, "neighbours_A": {"Cu": [2.31, 2.55], "Al": [2.41, 2.44, 2.48, 2.53, 2.53, 2.56, 2.57]}, "next_atom_beyond_those_A": 3.69, "Voronoi_volume_A3": 12.4}, "nearest_atom_to_that_site_now_A": 1.93, "host_atoms_well_off_their_sites": 1, "over_the_lowest_form_eV": {"r²SCAN": 0.2}}, {"form": "F", "atoms_between_sites": ["Al", "Cu"], "element_of_the_empty_site": "Cu", "emptiest_Cu_site_before_it_was_emptied": {"height_A": -2.99, "neighbours_A": {"Cu": [2.31, 2.55], "Al": [2.41, 2.44, 2.48, 2.53, 2.53, 2.56, 2.57]}, "next_atom_beyond_those_A": 3.69, "Voronoi_volume_A3": 12.4}, "nearest_atom_to_that_site_now_A": 1.91, "host_atoms_well_off_their_sites": 2, "over_the_lowest_form_eV": {"r²SCAN": 0.23}}, {"form": "G", "atoms_between_sites": ["Al", "Al", "Al", "Cu", "Cu"], "element_of_the_empty_site": "Cu", "emptiest_Cu_site_before_it_was_emptied": {"height_A": -3.0, "neighbours_A": {"Al": [2.36, 2.51, 2.53, 2.56, 2.58, 2.69], "Cu": [2.36, 2.44, 2.59]}, "next_atom_beyond_those_A": 3.45, "Voronoi_volume_A3": 13.0}, "nearest_atom_to_that_site_now_A": 1.98, "host_atoms_well_off_their_sites": 4, "over_the_lowest_form_eV": {"r²SCAN": 0.24}}, {"form": "H", "atoms_between_sites": ["Al", "Cu", "Cu"], "element_of_the_empty_site": "Cu", "emptiest_Cu_site_before_it_was_emptied": {"height_A": -3.0, "neighbours_A": {"Al": [2.36, 2.51, 2.53, 2.56, 2.58, 2.69], "Cu": [2.36, 2.44, 2.59]}, "next_atom_beyond_those_A": 3.45, "Voronoi_volume_A3": 13.0}, "nearest_atom_to_that_site_now_A": 2.12, "host_atoms_well_off_their_sites": 2, "over_the_lowest_form_eV": {"r²SCAN": 0.27}}, {"form": "I", "antisites": ["Cu on Al, 2.5 Å from the empty site"], "atoms_between_sites": ["Al"], "element_of_the_empty_site": "Cu", "emptiest_Cu_site_before_it_was_emptied": {"height_A": -2.99, "neighbours_A": {"Cu": [2.31, 2.55], "Al": [2.41, 2.44, 2.48, 2.53, 2.53, 2.56, 2.57]}, "next_atom_beyond_those_A": 3.69, "Voronoi_volume_A3": 12.4}, "nearest_atom_to_that_site_now_A": 2.06, "over_the_lowest_form_eV": {"r²SCAN": 0.3}}, {"form": "J", "emptiest_Al_site_before_it_was_emptied": {"height_A": -4.01, "neighbours_A": {"Cu": [2.56, 2.58, 2.82, 2.85], "Al": [2.79, 2.81, 2.85, 2.86, 2.87, 2.93, 3.16, 3.18]}, "next_atom_beyond_those_A": 3.41, "Voronoi_volume_A3": 16.9}, "nearest_atom_to_that_site_now_A": 2.56, "over_the_lowest_form_eV": {"r²SCAN": 0.34}}, {"form": "K", "antisites": ["Al on Cu, 2.5 Å from the empty site"], "atoms_between_sites": ["Al", "Al", "Cu", "Cu"], "element_of_the_empty_site": "Al", "emptiest_Al_site_before_it_was_emptied": {"height_A": -3.96, "neighbours_A": {"Cu": [2.48, 2.53, 2.54, 2.7, 2.74], "Al": [2.64, 2.72, 2.81, 2.87, 3.12, 3.12, 3.13]}, "next_atom_beyond_those_A": 3.73, "Voronoi_volume_A3": 15.2}, "nearest_atom_to_that_site_now_A": 2.14, "host_atoms_well_off_their_sites": 4, "over_the_lowest_form_eV": {"r²SCAN": 0.4}}, {"form": "L", "antisites": ["Al on Cu, 2.5 Å from the empty site", "Cu on Al, 4.7 Å from the empty site"], "element_of_the_empty_site": "Al", "emptiest_Al_site_before_it_was_emptied": {"height_A": -3.96, "neighbours_A": {"Cu": [2.48, 2.53, 2.54, 2.7, 2.74], "Al": [2.64, 2.72, 2.81, 2.87, 3.12, 3.12, 3.13]}, "next_atom_beyond_those_A": 3.73, "Voronoi_volume_A3": 15.2}, "nearest_atom_to_that_site_now_A": 2.19, "over_the_lowest_form_eV": {"r²SCAN": 0.46}}, {"form": "M", "antisites": ["Al on Cu, 2.5 Å from the empty site", "Cu on Al, 4.7 Å from the empty site"], "element_of_the_empty_site": "Al", "emptiest_Al_site_before_it_was_emptied": {"height_A": -3.96, "neighbours_A": {"Cu": [2.48, 2.53, 2.54, 2.7, 2.74], "Al": [2.64, 2.72, 2.81, 2.87, 3.12, 3.12, 3.13]}, "next_atom_beyond_those_A": 3.73, "Voronoi_volume_A3": 15.2}, "nearest_atom_to_that_site_now_A": 2.2, "over_the_lowest_form_eV": {"r²SCAN": 0.46}}, {"form": "N", "antisites": ["Cu on Al, 2.6 Å from the empty site"], "atoms_between_sites": ["Al", "Al", "Al", "Al", "Al", "Cu", "Cu"], "element_of_the_empty_site": "Cu", "emptiest_Cu_site_before_it_was_emptied": {"height_A": -2.99, "neighbours_A": {"Cu": [2.31, 2.55], "Al": [2.41, 2.44, 2.48, 2.53, 2.53, 2.56, 2.57]}, "next_atom_beyond_those_A": 3.69, "Voronoi_volume_A3": 12.4}, "nearest_atom_to_that_site_now_A": 2.02, "host_atoms_well_off_their_sites": 3, "over_the_lowest_form_eV": {"r²SCAN": 0.71}}, {"form": "O", "antisites": ["Al on Cu, 2.6 Å from the empty site", "Cu on Al, 4.4 Å from the empty site"], "atoms_between_sites": ["Al", "Cu"], "element_of_the_empty_site": "Cu", "emptiest_Cu_site_before_it_was_emptied": {"height_A": -2.99, "neighbours_A": {"Cu": [2.31, 2.55], "Al": [2.41, 2.44, 2.48, 2.53, 2.53, 2.56, 2.57]}, "next_atom_beyond_those_A": 3.69, "Voronoi_volume_A3": 12.4}, "nearest_atom_to_that_site_now_A": 1.94, "host_atoms_well_off_their_sites": 2, "over_the_lowest_form_eV": {"r²SCAN": 0.71}}, {"form": "P", "antisites": ["Cu on Al, 4.5 Å from the empty site"], "atoms_between_sites": ["Al", "Al", "Al", "Cu"], "element_of_the_empty_site": "Cu", "emptiest_Cu_site_before_it_was_emptied": {"height_A": -3.37, "neighbours_A": {"Al": [2.43, 2.48, 2.51, 2.75, 2.76, 2.77, 3.03, 3.08], "Cu": [2.5, 2.55, 3.07]}, "next_atom_beyond_those_A": 3.72, "Voronoi_volume_A3": 14.5}, "nearest_atom_to_that_site_now_A": 2.02, "host_atoms_well_off_their_sites": 4, "over_the_lowest_form_eV": {"r²SCAN": 0.76}}], "main_hops": [{"hop": 1, "between_forms": ["P", "N"], "atoms_that_move_A": [["Al", 1.25], ["Cu", 1.25], ["Al", 1.24], ["Al", 1.08]], "Al_at_the_top": {"height_A": -3.68, "neighbours_A": {"Cu": [2.55, 2.85, 3.2, 3.33], "Al": [2.84, 2.91, 2.93, 2.94, 2.97, 3.17, 3.2, 3.3]}, "next_atom_beyond_those_A": 3.39, "Voronoi_volume_A3": 19.6}, "top_over_its_two_ends_eV": {"r²SCAN": [0.03, 0.09]}, "top_over_the_lowest_form_eV": {"r²SCAN": 0.79}}, {"hop": 2, "between_forms": ["N", "F"], "atoms_that_move_A": [["Cu", 2.42], ["Al", 1.66], ["Cu", 1.32], ["Al", 1.12], ["Al", 1.0], ["Al", 0.89], ["Cu", 0.81]], "Cu_at_the_top": {"height_A": -4.55, "neighbours_A": {"Al": [2.38, 2.4, 2.41, 2.64, 2.69, 2.71], "Cu": [2.52, 2.68]}, "next_atom_beyond_those_A": 3.3, "Voronoi_volume_A3": 14.3}, "top_over_its_two_ends_eV": {"r²SCAN": [0.1, 0.58]}, "top_over_the_lowest_form_eV": {"r²SCAN": 0.81}}, {"hop": 3, "between_forms": ["K", "L"], "atoms_that_move_A": [["Cu", 2.33], ["Al", 2.26], ["Cu", 1.14], ["Al", 1.05]], "Cu_at_the_top": {"height_A": -3.34, "neighbours_A": {"Cu": [2.32], "Al": [2.34, 2.44, 2.5, 2.56]}, "next_atom_beyond_those_A": 3.05, "Voronoi_volume_A3": 16.1}, "top_over_its_two_ends_eV": {"r²SCAN": [0.62, 0.56]}, "top_over_the_lowest_form_eV": {"r²SCAN": 1.03}}, {"hop": 4, "between_forms": ["O", "M"], "atoms_that_move_A": [["Al", 2.05], ["Cu", 2.03], ["Al", 0.81]], "Al_at_the_top": {"height_A": -3.84, "neighbours_A": {"Cu": [2.41, 2.53, 2.53, 2.67], "Al": [2.67, 2.72, 2.81, 2.81]}, "next_atom_beyond_those_A": 3.17, "Voronoi_volume_A3": 16.4}, "top_over_its_two_ends_eV": {"r²SCAN": [0.36, 0.61]}, "top_over_the_lowest_form_eV": {"r²SCAN": 1.07}}], "lowest_route_along_[010]": {"highest_hop": 4, "migration_barrier_eV": {"r²SCAN": 1.07, "PBEsol": 1.03, "RPBE": 0.87}}, "lowest_route_along_[-100]": {"highest_hop": 4, "migration_barrier_eV": {"r²SCAN": 1.07, "PBEsol": 1.03, "RPBE": 0.87}}}], "result": {"in the perfect crystal": {"migration_barrier_eV": {"r²SCAN": 0.56, "PBEsol": 0.52, "RPBE": 0.51}}, "along [010]": {"migration_barrier_eV": {"r²SCAN": 1.07, "PBEsol": 1.03, "RPBE": 0.87}}, "along [-100]": {"migration_barrier_eV": {"r²SCAN": 1.07, "PBEsol": 1.03, "RPBE": 0.87}}, "segregation_energy_eV_negative_if_bound": {"r²SCAN": -0.96, "PBEsol": -0.92, "RPBE": -0.79}, "easiest_top_over_the_lowest_state_in_the_perfect_crystal_eV": {"r²SCAN": 0.11, "PBEsol": 0.12, "RPBE": 0.07}, "easiest_direction_less_the_perfect_crystal_eV": {"r²SCAN": 0.52, "PBEsol": 0.51, "RPBE": 0.35}, "agreement": "The methods agree on the sign. In r²SCAN, PBEsol and RPBE the migration barrier is higher along the interface. They span 0.17 eV, or 33% of the largest.", "with_the_segregation_energy_counted": {"about": "That difference plus the segregation energy is the change in the activation energy of the flux that this defect carries, while it's dilute and in equilibrium with the perfect crystal. A strongly bound one soon fills its sites, and then gains less. Another defect may carry more.", "easiest_direction_less_the_perfect_crystal_eV": {"r²SCAN": -0.44, "PBEsol": -0.41, "RPBE": -0.44}, "agreement": "The methods agree on the sign. In r²SCAN, PBEsol and RPBE that flux has a lower activation energy along the interface. They span 0.03 eV, or 7% of the largest."}, "log10_rates": {"about": "The common logarithm of (kT/h) exp(−E/kT), per second, with that migration barrier as E. The prefactor is assumed, and entropies and correlation are left out, so it may be off by a few powers of ten. It's for a defect that is already there.", "at_100_C": {"easiest direction": {"r²SCAN": -1.6, "PBEsol": -1.0, "RPBE": 1.1, "spread": 2.7}, "perfect crystal": {"r²SCAN": 5.3, "PBEsol": 5.9, "RPBE": 6.0, "spread": 0.7}}, "at_400_C": {"easiest direction": {"r²SCAN": 5.1, "PBEsol": 5.4, "RPBE": 6.6, "spread": 1.5}, "perfect crystal": {"r²SCAN": 9.0, "PBEsol": 9.3, "RPBE": 9.3, "spread": 0.3}}}}, "structures": {"of": "the Al vacancy, at the interface, relaxed in r²SCAN", "cell_A": [[6.0007, 6.0007, 0.0], [-12.0015, 6.0007, 0.0], [-0.9272, -0.064, 23.9931]], "interface_at_z_A": 12.0, "symbols": "Cu Cu Cu Cu Cu Cu N N N N N N N N N N N N N N N Ta Ta Ta Ta Ta Ta Ta Ta Ta Ta Ta Ta Ta Ta Ta Al Al Al Al Al Al Al Al Al Al Al Al Cu Cu Cu Cu Cu Cu Cu Cu Cu Cu Cu Cu Cu Cu Cu Cu Cu Cu Cu Cu Cu Cu Cu Cu Ta Ta Ta Ta Ta Ta Ta Ta Ta Ta Ta Ta Ta Ta Ta N N N N N N N N N N N N N N N Ta Ta Ta Ta Ta Ta Ta Ta Ta Ta Ta Ta Ta Ta Ta N N N N N N N N N N N N N N N Ta Ta Ta Ta Ta Ta Ta Ta Ta Ta Ta Ta Ta Ta Ta Cu Al Al Al Al Al Al Al Al Al Al Al Al Al Al Al Al Al Al Al Al Al Al Al Al Al Al Al Al Al Al Al Al Al Al Al Al Al Al Al Al Al Al Al Al Al Al Al Al Al", "lowest_form_A": [[-6.84, 4.75, 23.86], [-3.06, 8.53, 23.86], [-11.8, 5.64, 23.96], [-9.94, 7.49, 23.96], [0.02, 4.35, 0.05], [-1.68, 2.67, 0.04], [0.07, 7.65, 20.4], [0.88, 4.84, 20.41], [-2.72, 8.46, 20.39], [-1.93, 5.66, 20.37], [-1.14, 2.86, 20.42], [-5.54, 9.25, 20.35], [-4.74, 6.47, 20.36], [-3.93, 3.65, 20.37], [2.88, 6.84, 20.41], [-8.33, 10.06, 20.38], [-7.52, 7.26, 20.35], [-6.74, 4.45, 20.39], [-10.32, 8.06, 20.36], [-9.53, 5.26, 20.32], [-12.33, 6.05, 20.37], [-4.31, 2.05, 21.84], [2.48, 5.23, 21.94], [-1.12, 8.83, 21.93], [-0.34, 6.02, 21.84], [0.49, 3.23, 21.89], [-3.97, 9.68, 21.79], [-3.15, 6.85, 21.8], [-2.37, 4.08, 21.85], [-1.52, 1.22, 21.89], [-6.73, 10.42, 21.82], [-5.95, 7.66, 21.87], [-5.14, 4.86, 21.81], [-8.71, 8.44, 21.81], [-7.97, 5.68, 21.79], [-10.72, 6.43, 21.77], [-3.83, 6.52, 0.21], [-0.23, 8.9, 1.35], [-1.0, 6.49, 0.24], [-4.47, 9.22, 0.33], [-8.41, 5.08, 0.23], [-7.11, 9.76, 0.19], [-6.54, 7.14, 0.32], [2.37, 4.18, 0.43], [1.74, 6.92, 0.22], [0.64, 2.03, 0.43], [4.48, 6.3, 0.42], [-3.81, 3.68, 0.26], [-2.64, 8.12, 2.12], [-5.36, 5.35, 2.06], [-8.23, 8.46, 1.97], [-5.78, 10.91, 1.98], [-2.83, 2.01, 1.98], [0.6, 5.54, 2.0], [-5.6, 5.25, 4.42], [-2.58, 8.24, 4.53], [-5.52, 11.3, 4.39], [-8.64, 8.1, 4.3], [0.37, 5.19, 4.4], [-2.49, 2.29, 4.36], [-2.56, 8.18, 7.06], [-5.47, 5.28, 6.79], [-8.52, 8.19, 6.7], [-5.63, 11.23, 7.0], [-2.56, 2.38, 6.74], [0.51, 5.24, 6.85], [-5.28, 5.0, 9.14], [-3.95, 9.76, 8.72], [-8.22, 10.6, 7.57], [-8.61, 8.42, 9.1], [-0.75, 4.0, 8.62], [-2.75, 2.54, 9.03], [-4.34, 2.05, 13.11], [2.48, 5.25, 13.08], [-1.13, 8.85, 13.12], [-0.32, 6.04, 13.12], [0.48, 3.25, 13.08], [-3.91, 9.65, 13.13], [-3.1, 6.85, 13.11], [-2.33, 4.07, 13.11], [-1.54, 1.26, 13.12], [-6.72, 10.46, 13.08], [-5.92, 7.66, 13.09], [-5.13, 4.85, 13.14], [-8.72, 8.46, 13.1], [-7.92, 5.66, 13.09], [-10.72, 6.45, 13.08], [0.06, 7.66, 14.59], [0.88, 4.85, 14.57], [-2.73, 8.46, 14.59], [-1.93, 5.66, 14.59], [-1.13, 2.86, 14.58], [-5.54, 9.27, 14.57], [-4.73, 6.47, 14.58], [-3.94, 3.66, 14.59], [2.86, 6.86, 14.58], [-8.33, 10.07, 14.56], [-7.53, 7.26, 14.56], [-6.74, 4.46, 14.58], [-10.33, 8.06, 14.56], [-9.53, 5.27, 14.57], [-12.33, 6.06, 14.56], [-4.33, 2.05, 16.03], [2.47, 5.26, 16.02], [-1.13, 8.86, 16.03], [-0.32, 6.05, 16.03], [0.47, 3.26, 16.02], [-3.93, 9.66, 16.01], [-3.13, 6.86, 16.02], [-2.33, 4.05, 16.03], [-1.53, 1.26, 16.02], [-6.73, 10.46, 16.01], [-5.93, 7.66, 16.01], [-5.13, 4.86, 16.02], [-8.73, 8.46, 16.0], [-7.93, 5.66, 16.01], [-10.73, 6.46, 16.0], [0.07, 7.66, 17.49], [0.87, 4.85, 17.49], [-2.73, 8.46, 17.48], [-1.93, 5.66, 17.48], [-1.13, 2.86, 17.49], [-5.53, 9.26, 17.46], [-4.73, 6.46, 17.47], [-3.93, 3.65, 17.48], [2.87, 6.86, 17.49], [-8.34, 10.06, 17.47], [-7.53, 7.26, 17.46], [-6.73, 4.45, 17.48], [-10.33, 8.06, 17.47], [-9.53, 5.26, 17.46], [-12.34, 6.06, 17.47], [-4.33, 2.05, 18.94], [2.47, 5.25, 18.95], [-1.13, 8.85, 18.95], [-0.32, 6.05, 18.94], [0.47, 3.25, 18.95], [-3.93, 9.65, 18.91], [-3.13, 6.85, 18.93], [-2.33, 4.05, 18.94], [-1.53, 1.25, 18.95], [-6.73, 10.46, 18.92], [-5.93, 7.65, 18.92], [-5.13, 4.85, 18.93], [-8.73, 8.46, 18.92], [-7.93, 5.65, 18.91], [-10.73, 6.46, 18.91], [-7.01, 6.71, 8.2], [-7.75, 4.39, 3.28], [-3.28, 6.03, 3.32], [-4.58, 3.21, 3.34], [-6.5, 7.27, 3.31], [-7.68, 10.36, 3.34], [-9.71, 6.36, 2.54], [-4.55, 9.24, 3.36], [-0.57, 1.18, 3.04], [-1.34, 4.0, 2.47], [2.48, 6.19, 3.42], [1.46, 3.25, 3.0], [-0.54, 7.29, 3.43], [-4.64, 7.33, 5.54], [-6.58, 3.23, 5.62], [-1.6, 6.2, 5.75], [-3.61, 10.21, 5.87], [-10.62, 7.22, 5.65], [-6.59, 9.31, 5.53], [-7.66, 6.09, 5.7], [2.44, 4.21, 5.46], [1.36, 7.31, 5.62], [-0.45, 3.21, 5.7], [4.44, 6.25, 5.64], [-3.5, 4.32, 5.48], [-7.53, 4.25, 8.1], [-0.34, 0.12, 10.81], [-4.97, 2.9, 7.85], [-9.59, 6.28, 8.14], [-6.38, 9.15, 8.25], [-4.48, 7.25, 8.31], [-0.74, 1.16, 8.25], [-3.0, 4.92, 8.01], [2.23, 6.41, 8.2], [1.44, 3.16, 7.91], [-0.82, 6.74, 8.38], [-7.43, 7.2, 10.8], [-6.81, 4.43, 10.87], [-2.74, 8.45, 10.77], [-5.47, 9.27, 10.83], [1.65, 2.04, 10.76], [-8.28, 10.14, 10.74], [-9.52, 5.24, 10.81], [0.83, 4.86, 10.74], [0.03, 7.64, 10.82], [-1.14, 2.86, 10.84], [2.82, 6.92, 10.83], [-1.87, 5.63, 10.78], [-4.69, 6.5, 10.91], [-3.96, 3.66, 10.85]], "top_of_the_easiest_route_A": [[-6.84, 4.75, 23.86], [-3.06, 8.53, 23.86], [-11.8, 5.64, 23.96], [-9.94, 7.49, 23.96], [0.02, 4.35, 0.05], [-1.68, 2.67, 0.04], [0.07, 7.65, 20.4], [0.88, 4.84, 20.41], [-2.72, 8.46, 20.39], [-1.93, 5.66, 20.37], [-1.14, 2.86, 20.42], [-5.54, 9.25, 20.35], [-4.74, 6.47, 20.36], [-3.93, 3.65, 20.37], [2.88, 6.84, 20.41], [-8.33, 10.06, 20.38], [-7.52, 7.26, 20.35], [-6.74, 4.45, 20.39], [-10.32, 8.06, 20.36], [-9.53, 5.26, 20.32], [-12.33, 6.05, 20.37], [-4.31, 2.05, 21.84], [2.48, 5.23, 21.94], [-1.12, 8.83, 21.93], [-0.34, 6.02, 21.84], [0.49, 3.23, 21.89], [-3.97, 9.68, 21.79], [-3.15, 6.85, 21.8], [-2.37, 4.08, 21.85], [-1.52, 1.22, 21.89], [-6.73, 10.42, 21.82], [-5.95, 7.66, 21.87], [-5.14, 4.86, 21.81], [-8.71, 8.44, 21.81], [-7.97, 5.68, 21.79], [-10.72, 6.43, 21.77], [-3.83, 6.52, 0.21], [-0.23, 8.9, 1.35], [-1.0, 6.49, 0.24], [-4.47, 9.22, 0.33], [-8.41, 5.08, 0.23], [-7.11, 9.76, 0.19], [-6.54, 7.14, 0.32], [2.37, 4.18, 0.43], [1.74, 6.92, 0.22], [0.64, 2.03, 0.43], [4.48, 6.3, 0.42], [-3.81, 3.68, 0.26], [-2.59, 8.06, 2.08], [-5.3, 5.31, 2.06], [-8.2, 8.47, 1.93], [-5.8, 10.9, 1.93], [-2.83, 2.0, 1.99], [0.68, 5.54, 2.0], [-5.55, 5.28, 4.43], [-2.52, 8.29, 4.47], [-5.52, 11.31, 4.25], [-8.52, 8.16, 4.24], [0.39, 5.22, 4.37], [-2.43, 2.35, 4.36], [-2.47, 8.28, 6.96], [-5.41, 5.31, 6.8], [-8.45, 8.19, 6.63], [-5.62, 11.38, 6.68], [-2.3, 2.53, 6.78], [0.4, 5.24, 6.78], [-5.37, 5.11, 9.16], [-3.54, 9.7, 8.87], [-5.6, 10.98, 9.0], [3.23, 2.36, 9.04], [1.24, 2.64, 7.46], [-3.34, 1.96, 8.81], [-4.36, 2.03, 13.1], [2.46, 5.23, 13.12], [-1.14, 8.83, 13.1], [-0.33, 6.02, 13.11], [0.47, 3.23, 13.11], [-3.93, 9.64, 13.14], [-3.12, 6.83, 13.12], [-2.35, 4.03, 13.09], [-1.55, 1.24, 13.14], [-6.73, 10.44, 13.12], [-5.94, 7.66, 13.11], [-5.14, 4.83, 13.12], [-8.73, 8.45, 13.14], [-7.94, 5.65, 13.09], [-10.73, 6.44, 13.12], [0.05, 7.64, 14.59], [0.86, 4.84, 14.59], [-2.74, 8.44, 14.58], [-1.94, 5.64, 14.58], [-1.15, 2.85, 14.59], [-5.54, 9.26, 14.59], [-4.74, 6.45, 14.58], [-3.95, 3.65, 14.58], [2.85, 6.85, 14.59], [-8.34, 10.05, 14.59], [-7.54, 7.25, 14.58], [-6.75, 4.45, 14.57], [-10.34, 8.06, 14.59], [-9.54, 5.25, 14.58], [-12.34, 6.05, 14.59], [-4.34, 2.04, 16.03], [2.46, 5.25, 16.04], [-1.13, 8.84, 16.02], [-0.34, 6.04, 16.03], [0.46, 3.25, 16.03], [-3.93, 9.65, 16.02], [-3.13, 6.84, 16.02], [-2.34, 4.04, 16.02], [-1.54, 1.25, 16.04], [-6.74, 10.45, 16.03], [-5.93, 7.65, 16.02], [-5.14, 4.84, 16.02], [-8.74, 8.45, 16.03], [-7.93, 5.65, 16.02], [-10.74, 6.45, 16.02], [0.06, 7.65, 17.49], [0.86, 4.85, 17.5], [-2.73, 8.45, 17.48], [-1.94, 5.65, 17.48], [-1.14, 2.85, 17.49], [-5.54, 9.25, 17.47], [-4.74, 6.45, 17.47], [-3.94, 3.65, 17.48], [2.86, 6.85, 17.5], [-8.34, 10.06, 17.48], [-7.53, 7.25, 17.47], [-6.74, 4.44, 17.48], [-10.34, 8.06, 17.48], [-9.54, 5.25, 17.46], [-12.34, 6.06, 17.48], [-4.33, 2.05, 18.94], [2.47, 5.25, 18.96], [-1.13, 8.85, 18.95], [-0.33, 6.05, 18.94], [0.47, 3.25, 18.95], [-3.93, 9.65, 18.92], [-3.13, 6.85, 18.93], [-2.33, 4.05, 18.94], [-1.53, 1.25, 18.95], [-6.73, 10.45, 18.93], [-5.93, 7.65, 18.92], [-5.13, 4.85, 18.93], [-8.73, 8.45, 18.92], [-7.93, 5.65, 18.91], [-10.73, 6.45, 18.91], [-5.36, 8.97, 7.41], [-7.7, 4.41, 3.26], [-3.23, 6.02, 3.33], [-4.56, 3.2, 3.38], [-6.42, 7.28, 3.24], [-7.76, 10.45, 3.26], [-9.67, 6.36, 2.51], [-4.47, 9.25, 3.26], [-0.54, 1.25, 3.0], [-1.32, 4.03, 2.42], [2.43, 6.3, 3.55], [1.5, 3.26, 3.04], [-0.48, 7.31, 3.42], [-4.58, 7.38, 5.54], [-6.44, 3.19, 5.62], [-1.59, 6.27, 5.67], [-3.58, 10.24, 5.75], [-10.46, 7.21, 5.36], [-6.54, 9.27, 5.32], [-7.62, 6.09, 5.61], [2.45, 4.24, 5.64], [1.58, 7.35, 6.03], [-0.32, 3.17, 5.45], [4.4, 6.3, 5.56], [-3.45, 4.35, 5.5], [-7.35, 4.26, 7.99], [-0.38, 0.12, 10.92], [-3.3, 4.41, 8.16], [-6.78, 7.06, 8.19], [-7.66, 10.25, 7.79], [-9.58, 6.26, 7.98], [-4.01, 7.11, 8.43], [-0.81, 1.09, 8.29], [-0.65, 3.87, 8.48], [2.06, 5.54, 8.5], [-1.09, 6.67, 8.34], [-7.54, 7.22, 10.84], [-6.92, 4.41, 10.82], [-2.74, 8.39, 10.84], [-5.5, 9.25, 10.8], [1.61, 2.05, 10.82], [-8.36, 10.06, 10.79], [-9.62, 5.28, 10.82], [0.79, 4.78, 10.85], [-0.01, 7.58, 10.76], [-1.22, 2.81, 10.83], [2.8, 6.8, 10.88], [-1.95, 5.58, 10.78], [-4.77, 6.54, 10.93], [-3.99, 3.6, 10.76]]}, "run_times": ["search for forms and paths on the learned potential PET-MAD (197 atoms): 20,305 s on 16 vCPUs (AMD EPYC).", "r²SCAN relaxations of forms, paths and saddles in the DFT code, 45 runs (197 atoms): 313 to 4,746 s each on 16 vCPUs (AMD EPYC, AMD EPYC 9755, Intel Xeon, Intel Xeon 6975P-C).", "search for forms and paths on the learned potential PET-MAD, 12 runs (95 to 197 atoms): 2 to 1,384 s each on 8 vCPUs (AMD EPYC, Intel Xeon).", "r²SCAN single point, with a search for lower electronic states, in the DFT code, 21 runs (197 to 198 atoms): 59 to 75 s each on one H100.", "PBEsol stresses of the perfect crystal, for its lattice, in the DFT code (6 atoms): 51 s on 16 vCPUs (AMD EPYC).", "PBEsol single point, with a search for lower electronic states, in the DFT code, 3 runs (197 atoms): 33 to 38 s each on one H100.", "RPBE stresses of the perfect crystal, for its lattice, in the DFT code (6 atoms): 49 s on 16 vCPUs (AMD EPYC).", "RPBE single point, with a search for lower electronic states, in the DFT code, 3 runs (197 atoms): 32 to 35 s each on one H100.", "PBEsol single point, with a search for lower electronic states, in the DFT code (198 atoms): 676 s on 16 vCPUs (AMD EPYC).", "RPBE single point, with a search for lower electronic states, in the DFT code (198 atoms): 931 s on 16 vCPUs (AMD EPYC).", "r²SCAN relaxations of forms, paths and saddles in the DFT code, 7 runs (95 atoms): 149 to 426 s each on 8 vCPUs (AMD EPYC, Intel Xeon).", "r²SCAN single point, with a search for lower electronic states, in the DFT code, 10 runs (95 to 96 atoms): 290 to 686 s each on 8 vCPUs (AMD EPYC, Intel Xeon).", "PBEsol single point, with a search for lower electronic states, in the DFT code, 4 runs (95 to 96 atoms): 178 to 230 s each on 8 vCPUs (AMD EPYC, Intel Xeon).", "RPBE single point, with a search for lower electronic states, in the DFT code, 4 runs (95 to 96 atoms): 197 to 266 s each on 8 vCPUs (AMD EPYC, Intel Xeon)."]}